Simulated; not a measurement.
{"formula": "RuW2Te4", "space_group": "P1", "property": "orbital make-up of the electronic states", "method": {"name": "r²SCAN+rVV10, with Löwdin's projections of the states", "program": "our DFT code", "known_error": "In our tests on 61 crystals, our DFT code and VASP agreed within 0.05 eV on a centre and 1 point on a share nine times in ten, but another choice of orbitals often changes a share by 10 to 60% of itself, and typically moves a centre by 0.1 eV, or by 0.3 for an early metal's d and 0.7 for a metal's p."}, "notes": ["Our DFT code projects the states on free atoms' orbitals, made orthogonal by Löwdin's method, and our own script averages over energy, so counts and shares are approximate.", "A shell's centre is the mean energy of the middle 80% of its filled states, over all its element's atoms, and its marks are the means around their 10% and 90% points. Its count includes its share of the bonds, so a formally empty shell has one too.", "Energies are from the valence-band top, and states are counted down to −12 eV, or −17 for W 5d, Te 5s and Te 5p. A shell may have gaps between its marks, so its centre is a mean and needn't be a level. Weight in a distant band can pull a mark far out, and the centre too.", "The shares of the highest filled and the lowest empty state are means over any states that are degenerate with them. Those within 0.3 eV can differ, since a flatter band nearby can outweigh that state.", "The rest of the states lies in shells that aren't named, such as most elements' outer s, or in no orbital, as between the atoms. Most metals' empty p shells aren't projected on, so their neighbours' counts and shares take in part of that weight.", "These states are calculated without spin–orbit coupling, which would split Te 5p and W 5d, and could mix or swap the make-up of the band edges.", "The remaining notes are on the crystal's structure and ground state.", "The ground state's two gaps alone don't show whether spin–orbit coupling has inverted the bands.", "With spin–orbit coupling a gap in r²SCAN+rVV10 is usually too narrow, unless the bands are inverted, so it needn't be nearer the real one than the gap without."], "caution": "The crystal's structure or ground state is in some doubt; see the notes after the results.", "values": {"filled_shells": {"Ru 4d": {"electrons_per_atom": 7.3, "centre_eV": -3.19, "lower_mark_eV": -5.5, "upper_mark_eV": -1.3}, "W 5d": {"electrons_per_atom": 5.1, "centre_eV": -2.85, "lower_mark_eV": -6.3, "upper_mark_eV": -0.8}, "Te 5s": {"electrons_per_atom": 1.8, "centre_eV": -11.63, "lower_mark_eV": -12.6, "upper_mark_eV": -7.1}, "Te 5p": {"electrons_per_atom": 4.2, "centre_eV": -3.32, "lower_mark_eV": -5.7, "upper_mark_eV": -1.1}}, "shares_within_0.3_eV_of_the_valence_band_top_percent": {"Te 5p": 42, "W 5d": 40, "Ru 4d": 13, "Te 5s": 1, "the rest": 3}, "shares_within_0.3_eV_of_the_conduction_band_bottom_percent": {"Ru 4d": 42, "Te 5p": 31, "W 5d": 21, "Te 5s": 2, "the rest": 4}, "shares_of_the_highest_filled_state_percent": {"Te 5p": 58, "W 5d": 26, "Ru 4d": 12, "Te 5s": 1, "the rest": 3}, "shares_of_the_lowest_empty_state_percent": {"Ru 4d": 49, "Te 5p": 29, "W 5d": 14, "Te 5s": 4, "the rest": 4}}, "structure": {"cell": {"a": 7.042, "b": 7.111, "c": 7.123, "alpha": 92.56, "beta": 93.6, "gamma": 94.99}, "sites": [["Ru", "1a", 0, 0, 0], ["Ru", "1a", 0.1301, 0.6908, 0.1634], ["W", "1a", 0.0855, 0.4944, 0.8189], ["W", "1a", 0.2968, 0.8284, 0.8624], ["W", "1a", 0.7926, 0.6523, 0.9497], ["W", "1a", 0.9597, 0.7901, 0.6588], ["Te", "1a", 0.1669, 0.1304, 0.6859], ["Te", "1a", 0.2852, 0.6262, 0.522], ["Te", "1a", 0.3313, 0.0261, 0.2001], ["Te", "1a", 0.4209, 0.5043, 0.0366], ["Te", "1a", 0.6677, 0.9785, 0.7845], ["Te", "1a", 0.7413, 0.4475, 0.6141], ["Te", "1a", 0.8228, 0.8528, 0.2856], ["Te", "1a", 0.9186, 0.3529, 0.1458]], "relaxed_in": "r²SCAN+rVV10", "starting_structure": "a guess, made by putting other elements into another crystal's structure, and relaxing or resizing it with learned potentials"}, "ground_state": {"method": "r²SCAN+rVV10", "program": "our DFT code", "energy_above_hull_meV_per_atom": 56, "magnetic_order": "none"}, "notes_on_the_results": {"notes": ["The remaining notes are on the crystal's structure and ground state.", "In r²SCAN+rVV10, a gap as narrow as this crystal's is often half the real one, or less."]}, "run_times": {"this_property": ["Our DFT code, r²SCAN+rVV10 single point with density of states (14 atoms, 80 k-points, 8×8×8 k-mesh for the density of states): 2.6 min on 16 vCPUs (AMD EPYC)."]}}